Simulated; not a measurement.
{"material": "amorphous Si₉₀Ti₁₀ oxide", "family": "silicate, aluminate and oxynitride glasses", "design": {"Al": 0, "Mg": 0, "Sr": 0, "La": 0, "Y": 0, "Sc": 0, "Ta": 0, "Ti": 10, "nitrogen": 0}, "nominal_atomic_percent": {"Si": 30.0, "Ti": 3.33, "O": 66.67}, "method": "One small cell of this glass, which a learned potential quenched from the melt. r²SCAN in the DFT code relaxed the atoms without spin, in a cell whose volume the potential had set, and HSE06 was run on the result. A gap lies between a cell's highest filled and lowest empty levels at Γ, so tail and defect states count. The formation energy is from the elements' crystals and O₂ and N₂ molecules, with no correction. The quench is many orders of magnitude faster than any real melt's, and the glass has no hydrogen or pores, so a deposited film may be denser or lighter. This composition may crystallise or unmix when it is really melted.", "check_against_measurements": "None of these values has been checked against measurements.", "atoms_in_the_cell": {"O": 54, "Si": 25, "Ti": 2}, "shows_crystalline_order": false, "formation_energy_ev_per_atom": -2.911, "r2scan_gap_ev": 3.903, "hse06_gap_ev": 5.241, "relaxation": {"converged": true, "steps": 10, "energy_change_ev": -0.078, "largest_force_left_ev_per_angstrom": 0.01}, "structure_from_the_learned_potential": {"cubic_cell_side_angstrom": 10.786, "positions_angstrom": {"O": [[2.711, 4.005, 6.561], [0.648, 8.021, 6.866], [9.503, 9.326, 7.866], [7.179, 10.06, 7.011], [0.039, 2.266, 4.573], [3.003, 1.329, 6.348], [3.749, 8.694, 3.559], [9.492, 8.8, 5.243], [2.807, 7.218, 5.684], [5.594, 8.262, 6.074], [6.919, 6.57, 7.665], [1.912, 9.426, 1.769], [0.961, 2.731, 8.244], [4.802, 5.583, 6.681], [9.569, 4.585, 4.033], [1.955, 0.367, 4.374], [7.123, 9.761, 4.339], [10.184, 4.116, 9.89], [0.099, 4.28, 6.345], [7.421, 8.56, 9.248], [2.485, 6.543, 3.12], [4.388, 10.623, 2.001], [8.077, 0.298, 9.174], [1.481, 2.034, 2.367], [9.503, 5.164, 1.386], [5.229, 0.182, 5.679], [5.968, 6.7, 10.297], [7.614, 7.442, 3.002], [1.652, 2.906, 10.726], [5.311, 6.341, 2.114], [10.249, 1.502, 10.062], [9.965, 8.625, 2.387], [8.496, 0.44, 1.101], [1.166, 8.572, 4.081], [2.67, 7.696, 8.467], [3.473, 6.085, 10.762], [3.883, 2.186, 1.252], [0.352, 6.499, 10.521], [10.712, 0.045, 3.032], [4.233, 8.348, 0.899], [3.94, 4.692, 4.314], [8.527, 6.18, 9.828], [4.234, 1.747, 3.861], [1.583, 5.236, 8.462], [4.995, 2.95, 6.008], [6.384, 6.176, 4.816], [0.435, 10.64, 6.403], [2.7, 4.321, 1.912], [2.771, 9.594, 6.594], [7.748, 2.416, 0.01], [8.728, 2.756, 2.442], [7.268, 4.838, 2.77], [1.348, 4.459, 4.099], [6.295, 1.65, 2.248]], "Si": [[8.022, 9.73, 8.323], [5.956, 6.677, 6.318], [6.556, 6.226, 3.183], [2.569, 7.756, 4.167], [2.004, 0.096, 5.986], [3.548, 9.267, 2.034], [8.708, 1.123, 10.378], [2.418, 2.852, 1.344], [1.343, 4.059, 7.381], [4.783, 6.833, 0.629], [4.391, 1.529, 5.47], [10.393, 9.211, 6.538], [0.03, 3.89, 4.779], [0.827, 1.249, 3.594], [4.128, 4.338, 5.9], [6.263, 9.728, 5.728], [9.814, 5.533, 10.604], [7.2, 6.95, 9.254], [8.795, 4.375, 2.619], [0.36, 2.82, 9.75], [7.727, 1.837, 1.574], [2.261, 8.094, 6.962], [0.581, 9.344, 2.754], [4.711, 1.357, 2.372], [2.659, 4.975, 3.367]], "Ti": [[8.579, 8.816, 3.646], [2.024, 6.456, 9.685]]}}, "structure_relaxed_by_dft": {"cubic_cell_side_angstrom": 10.786, "positions_angstrom": {"O": [[2.702, 3.982, 6.558], [0.635, 8.031, 6.869], [9.536, 9.382, 7.876], [7.218, 10.048, 6.975], [0.011, 2.248, 4.577], [3.029, 1.305, 6.349], [3.74, 8.642, 3.568], [9.479, 8.808, 5.253], [2.772, 7.181, 5.688], [5.578, 8.273, 6.099], [6.908, 6.59, 7.674], [1.923, 9.437, 1.796], [0.942, 2.726, 8.247], [4.789, 5.591, 6.705], [9.585, 4.588, 4.017], [1.983, 0.39, 4.355], [7.118, 9.698, 4.324], [10.17, 4.135, 9.88], [0.102, 4.275, 6.344], [7.454, 8.584, 9.244], [2.435, 6.511, 3.133], [4.424, 10.598, 2.082], [8.05, 0.331, 9.156], [1.442, 2.03, 2.355], [9.474, 5.181, 1.379], [5.262, 0.192, 5.653], [5.982, 6.752, 10.304], [7.684, 7.386, 3.014], [1.626, 2.946, 10.731], [5.347, 6.383, 2.119], [10.227, 1.529, 10.062], [9.992, 8.588, 2.39], [8.457, 0.483, 1.068], [1.176, 8.587, 4.099], [2.655, 7.679, 8.462], [3.492, 6.101, 10.759], [3.843, 2.116, 1.229], [0.373, 6.491, 10.513], [10.695, 0.026, 3.056], [4.221, 8.361, 0.899], [3.938, 4.691, 4.34], [8.53, 6.209, 9.834], [4.24, 1.782, 3.866], [1.598, 5.2, 8.485], [5.008, 2.956, 6.026], [6.364, 6.197, 4.831], [0.462, 10.636, 6.362], [2.745, 4.288, 1.925], [2.779, 9.563, 6.546], [7.732, 2.455, 10.758], [8.715, 2.775, 2.402], [7.256, 4.824, 2.8], [1.375, 4.366, 4.103], [6.271, 1.696, 2.21]], "Si": [[8.039, 9.755, 8.31], [5.937, 6.691, 6.338], [6.567, 6.222, 3.208], [2.548, 7.727, 4.176], [2.029, 0.083, 5.957], [3.556, 9.261, 2.064], [8.68, 1.16, 10.349], [2.404, 2.83, 1.342], [1.337, 4.041, 7.384], [4.793, 6.86, 0.63], [4.409, 1.54, 5.477], [10.399, 9.233, 6.533], [0.028, 3.869, 4.778], [0.82, 1.242, 3.6], [4.135, 4.335, 5.922], [6.274, 9.722, 5.716], [9.813, 5.548, 10.603], [7.213, 6.983, 9.256], [8.791, 4.382, 2.615], [0.34, 2.839, 9.752], [7.697, 1.88, 1.527], [2.245, 8.084, 6.955], [0.584, 9.34, 2.763], [4.701, 1.358, 2.375], [2.661, 4.944, 3.378]], "Ti": [[8.601, 8.78, 3.652], [2.037, 6.435, 9.684]]}}, "run_times": ["a learned potential's quench at 7 K/ps in LAMMPS, 4 melts to a run, 4 runs (399 atoms): 2,627 to 3,083 s each on 4 vCPUs (Intel Xeon).", "a learned potential's quench of 6 small cells in LAMMPS (81 atoms): 239 s on 4 vCPUs (AMD EPYC).", "r²SCAN relaxation, 6 runs (78 to 81 atoms): 16 to 62 s each on 16 vCPUs (AMD EPYC, Intel Xeon).", "r²SCAN single point, 6 runs (78 to 81 atoms): 6 to 16 s each on 16 vCPUs (AMD EPYC, Intel Xeon).", "HSE06 single point, 6 runs (78 to 81 atoms): 13 to 71 s each on 16 vCPUs (AMD EPYC, Intel Xeon)."]}